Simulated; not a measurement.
{"title": "Li dissolved in IrAl", "series": ["Guests in IrAl, on the Al site", "Guests in IrAl, on the Ir site", "Li in intermetallic compounds, on a host atom's site"], "method": "Plane-wave PAW DFT in our DFT code, in a neutral periodic cell of the ideal crystal, of fixed size, at 0 K, with no zero-point energy or spin–orbit coupling. The learned potential PET-OMat-S 1.0 proposed starting structures, and gives none of the values. r²SCAN relaxed them with quicker settings: a 2×2×2 k-mesh, a smearing of 0.2 eV, coarser grids, larger cores for a host's late metals, and plane waves that fade out around 390 eV. r²SCAN's energies are single points at those structures, on a 5×5×5 mesh (interpolated from a coarser one) with that cutoff at 570 eV and a search for lower electronic and magnetic states, and are extrapolated from a smearing of 0.1 eV to none. PBEsol, RPBE and optB86b-vdW gave single points on the coarse mesh, with spin only where r²SCAN has moments and with those structures stretched to each one's own lattice, and take r²SCAN's correction for the mesh.", "definitions": "A solution energy is that of putting one guest atom in the crystal, and is positive where that costs energy. The guest comes from body-centred cubic Li. A removed host atom joins its own pure element (face-centred cubic Ir; face-centred cubic Al), so energies for different sites aren't for one equilibrium. A relaxation volume is by how much the defect would swell a free crystal, from the cell's pressure. The strain energy is roughly what that swelling would take off the solution energy, and hasn't been taken off.", "known_errors": "These solution energies haven't been checked against measurements. In tests, a final mesh 1.6 times as dense moved 9 solution energies by 0.03 eV on average (0.9% of their size, and 0.06 eV at most). Cells of twice the size moved 15 solution energies by 0.05 eV on average (1.4% of their size, and 0.19 eV at most). VASP in our DFT code's place moved 9 solution energies by 0.01 eV on average (0.3% of their size, and 0.03 eV at most).", "doubts": ["Some of these results are doubtful; see the notes after them."], "host": {"name": "IrAl", "structure": "CsCl type", "space_group": "Pm-3m (221)", "r²SCAN lattice constants, Å": [2.994, 2.994, 2.994], "r²SCAN bulk modulus, GPa": 250, "supercell": "108 sites, at least 12.7 Å from their images", "formation energy, eV per atom": {"r²SCAN": -1.04, "PBEsol": -0.93, "RPBE": -0.92, "optB86b-vdW": -0.93}, "r²SCAN mean Bader charges, e": {"Ir": -2.33, "Al": 2.33}}, "sites": {"on the Ir site": {"solution energy, eV": {"against pure Ir": {"r²SCAN": 0.57, "PBEsol": 0.49, "RPBE": 0.53, "optB86b-vdW": 0.5}}, "agreement": "r²SCAN, PBEsol, RPBE and optB86b-vdW put it from 0.49 to 0.57 eV, a spread of 14% of r²SCAN's value.", "in r²SCAN": {"guest's nearest atoms' distances, Å": {"Al": [2.55, 2.55, 2.55, 2.55, 2.55, 2.55, 2.55, 2.55], "Ir": [2.99, 2.99, 2.99, 2.99, 2.99, 3.0]}, "guest's Bader charge, e": 0.82, "guest's Bader volume, Å³": 2.9, "guest's moment, μB": 0.0, "relaxation volume, Å³": -1.5, "those distances in the perfect crystal, Å": {"Al": [2.59, 2.59, 2.59, 2.59, 2.59, 2.59, 2.59, 2.59], "Ir": [2.99, 2.99, 2.99, 2.99, 2.99, 2.99]}, "guest's distance from the site, Å": 0.0, "largest move of a host atom, Å": 0.04, "strain energy of the fixed cell, eV": 0.0, "atoms around the guest (x y z from it, Å)": "Al -1.47 -1.47 1.47; Al 1.47 -1.47 1.47; Al -1.47 -1.47 -1.48; Al 1.47 -1.47 -1.47; Al -1.47 1.48 1.47; Al -1.47 1.48 -1.47; Al 1.47 1.48 1.47; Al 1.47 1.48 -1.47; Ir 0.00 -2.99 0.00; Ir -2.99 0.00 0.00; Ir 0.00 0.00 2.99; Ir 2.99 0.00 0.00; Ir 0.00 0.00 -2.99; Ir 0.00 3.00 0.00"}}, "on the Al site": {"solution energy, eV": {"against pure Al": {"r²SCAN": -0.15, "PBEsol": -0.06, "RPBE": -0.13, "optB86b-vdW": -0.18}}, "agreement": "r²SCAN, PBEsol, RPBE and optB86b-vdW put it from -0.18 to -0.06 eV, a spread of 80% of r²SCAN's value.", "in r²SCAN": {"guest's nearest atoms' distances, Å": {"Ir": [2.61, 2.61, 2.61, 2.61, 2.61, 2.61, 2.61, 2.62], "Al": [2.95, 2.95, 2.95, 2.95, 2.95, 2.95]}, "guest's Bader charge, e": 0.85, "guest's Bader volume, Å³": 2.7, "guest's moment, μB": 0.0, "relaxation volume, Å³": -3.6, "those distances in the perfect crystal, Å": {"Ir": [2.59, 2.59, 2.59, 2.59, 2.59, 2.59, 2.59, 2.59], "Al": [2.99, 2.99, 2.99, 2.99, 2.99, 2.99]}, "guest's distance from the site, Å": 0.0, "largest move of a host atom, Å": 0.05, "strain energy of the fixed cell, eV": 0.01, "atoms around the guest (x y z from it, Å)": "Ir -1.51 -1.51 -1.51; Ir -1.51 1.51 1.51; Ir 1.51 1.51 -1.51; Ir 1.51 -1.51 -1.51; Ir -1.51 -1.51 1.51; Ir -1.51 1.51 -1.51; Ir 1.51 -1.51 1.51; Ir 1.51 1.51 1.51; Al -2.95 0.00 0.00; Al 0.00 0.00 2.95; Al 0.00 -2.95 0.00; Al 0.00 0.00 -2.95; Al 2.95 0.00 0.00; Al 0.00 2.95 0.00"}}}, "notes_on_the_results": {"doubts": ["In r²SCAN this ideal crystal would gain by forming vacancies at any chemical potentials, so a real one probably differs from it, and nothing is given for an equilibrium.", "In r²SCAN the guest and a vacancy on the Ir sites still repel by 0.24 eV when 5.19 Å apart. If that comes from the cell's size, that site's solution, binding and activation energies are off by up to as much.", "In r²SCAN the guest and a vacancy on the Al sites still repel by 0.35 eV when 5.19 Å apart. If that comes from the cell's size, that site's solution, binding and activation energies are off by up to as much."]}, "run_times": ["r²SCAN relaxation of the perfect supercell, in our DFT code (108 atoms): 48 s on 16 vCPUs (AMD EPYC).", "r²SCAN single points at the full cutoff, on the fine mesh with a search for lower electronic states, and on the coarse mesh, in our DFT code, 3 runs (108 atoms): 36 to 43 s each on one H100.", "single points in PBEsol, RPBE, optB86b-vdW, in our DFT code, 3 runs (108 atoms): 11 to 14 s each on one H100.", "relaxations of a reference crystal or molecule in each functional, in our DFT code, 8 runs (1 to 2 atoms): 6 to 21 s each on 8 vCPUs (AMD EPYC).", "a search for single sites' forms with the learned potential PET-OMat-S 1.0, which only proposes structures, 2 runs (108 atoms): 47 to 48 s each on 4 vCPUs (AMD EPYC).", "r²SCAN relaxations of one site, in our DFT code, 2 runs (108 atoms): 44 to 54 s each on 8 vCPUs (AMD EPYC 9755)."]}